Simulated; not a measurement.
{"series": "Ga in place of Mo at the dislocations of Mo", "what_changes": "the dislocation", "about": "These values are gathered from the members' own records, and the series may have further members that aren't given here. A pair of members is compared in the methods that have both. The methods disagree on it if two put it in opposite orders, each by more than any stated margin, and it's otherwise too close to tell if one is within that margin. Signs are counted likewise. A percentage is null where the mean size is within the margin. Agreement between methods doesn't show that they're right.", "quantities": [{"quantity": "the binding energy at the best place found, in eV (positive for attraction)", "methods_and_checks": ["Plane-wave PAW DFT, on periodic arrays of dislocations 1 to 4 nm apart. PBEsol relaxed the structures, or RPBE those of Fe, Co and Ni, and the other methods are single points. This kind of calculation narrowly missed its check against measurements. r²SCAN gave 9 of 13 bindings within a factor of 1.5 (median error 18%), while H in Al, N in Fe, O in Ta and Ag in Al were 36 to 70% too weak. Differences between like cases had 13 of 16 signs right, but a median error of 53%, where 50% was allowed. That covers only the hosts Al, Fe, Ni, Cu, Ag, Ta and W."], "members": [{"member": "1/2⟨111⟩ edge dislocation", "PBEsol": 0.71, "r²SCAN": 0.78, "RPBE": 0.67}, {"member": "1/2⟨111⟩ screw dislocation", "PBEsol": 0.53, "r²SCAN": 0.57, "RPBE": 0.54}, {"member": "1/2⟨111⟩ 71° mixed dislocation", "PBEsol": 0.65, "r²SCAN": 0.7, "RPBE": 0.61}, {"member": "⟨100⟩ edge dislocation", "PBEsol": 1.2, "r²SCAN": 1.28, "RPBE": 1.11}], "agreement": {"margin": 0.03, "all methods": {"on_each_member's_sign": {"agree": 4, "disagree": 0}, "on_each_pair's_order": {"agree": 6, "disagree": 0}}, "r²SCAN against PBEsol": {"on_each_member's_sign": {"agree": 4, "disagree": 0}, "on_each_pair's_order": {"agree": 6, "disagree": 0}, "mean_difference": 0.06, "mean_absolute_difference_as_percent_of_the_mean_size": 7.8, "mean_absolute_difference_in_changes_between_members_as_percent_of_their_mean_size": 6.8}, "RPBE against PBEsol": {"on_each_member's_sign": {"agree": 4, "disagree": 0}, "on_each_pair's_order": {"agree": 6, "disagree": 0}, "mean_difference": -0.04, "mean_absolute_difference_as_percent_of_the_mean_size": 5.8, "mean_absolute_difference_in_changes_between_members_as_percent_of_their_mean_size": 14.5}}}]}